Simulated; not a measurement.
{"material": "Pnma Sr₂Ge(100) on Pmc2₁ ScAlN₂(010) [wurtzite (10-10)]", "family": "junctions of semiconductors and insulators", "design": {"substrate": "ScAlN2", "film": "Sr2Ge", "fit": 1}, "method": "One abrupt interface between two stoichiometric slabs in vacuum, at 0 K, with the film strained to the substrate. Indices are on the axes of each space group's standard setting. Each crystal was relaxed beforehand in r²SCAN+rVV10 in VASP. The learned potential PET-MAD ranked its faces and endings, and with D3 chose the arrangement, and but for magnetic metals and some other magnets set the film's thinning and inner displacements and each slab's far face, which DFT holds as they are. r²SCAN+rVV10 in our DFT code (PAW, 480 eV, dipole correction) relaxed up to 6 Å on each side of the interface, and the same atoms of each slab alone, for up to three pairs of endings. The values are those of the pair with the highest work of separation less the cost of its two cuts, which is the potential's less what the bare slabs gain in DFT. Band edges are those of the unstrained bulk crystals in HSE06, plus any spin–orbit shift from r²SCAN in VASP, lined up by the atoms' potentials in each slab's middle, and followed to the interface along any field there.", "check_against_measurements": {"summary": "The valence offsets were compared with published measurements on 103 pairs, whatever face was measured, and the conduction offsets on 40, many of them derived from measured gaps. They were 0.91 and 0.93 eV off (root mean square). Half of the valence offsets were within 0.38 eV, but 19 missed by over 1 eV, and the worst by 3.9 eV. Sorted afterwards, those with a face that is said to be made neutral by a partly filled plane, or with a warning of a field, did no better than predicting no change, and those with a gap of over 6 eV were about 1.2 eV off. The work and the dipole are unchecked. About a fifth of the library was added after this comparison: most of its magnets, ordered alloys and semimetals, every crystal of over 24 atoms, and those with Pr, Nd or a noble gas.", "properties": {"valence offset": {"bar": "missed, with a mean error in a change of 0.92 eV, against a bar of 0.35 and 1.76 for predicting no change", "least_change_taken_as_resolved": "0.95 eV"}, "conduction offset": {"bar": "missed, with a mean error in a change of 0.70 eV, against a bar of 0.35 and 1.42 for predicting no change", "least_change_taken_as_resolved": "0.95 eV"}}}, "warnings": ["Under this face, ScAlN₂'s ordered cell has planes with unlike shares of Sc and Al, where a random alloy's are alike. So its bare levels and the values belong to this ordering and ending, and needn't be the alloy's.", "ScAlN₂ is a small ordered cell, which stands for a crystal whose mixed atoms are usually disordered. Its gap and band edges may differ from a random one's by a few tenths of an eV.", "Nothing tests how far the two crystals would react in time, or whether this interface could be grown. Other faces, endings or oxygen contents can give very different values."], "substrate": {"formula": "ScAlN2", "space_group": "Pmc2_1", "lattice_lengths_A": [3.322, 5.916, 4.934], "face": "(010)", "cells_in_the_ending": 1, "outer_planes_before_relaxing": "ScN, AlN at 1.0 Å, AlN at 2.8 Å", "on_the_relaxed_bare_face": "each element's outermost atom lies at a depth of 0.0 Å for Sc, 0.0 Å for N and 0.9 Å for Al", "hse06_gap_eV": 4.21, "r2scan_rvv10_gap_without_spin_orbit_coupling_eV": 3.37, "spin_orbit_coupling_included": false, "bare_ionisation_energy_eV": 4.51, "bare_electron_affinity_eV": 0.3}, "film": {"formula": "Sr2Ge", "space_group": "Pnma", "lattice_lengths_A": [8.11, 5.14, 9.569], "face": "(100)", "cells_in_the_ending": 1, "outer_planes_before_relaxing": "Sr, Sr at 1.1 Å, Ge₂ at 1.9 Å, Sr at 2.7 Å", "on_the_relaxed_bare_face": "each element's outermost atom lies at a depth of 0.0 Å for Sr and 1.3 Å for Ge", "note": "The lattice lengths are the unstrained crystal's, and the bare levels the strained film's.", "hse06_gap_eV": 0.78, "r2scan_rvv10_gap_without_spin_orbit_coupling_eV": 0.64, "spin_orbit_coupling_included": true, "bare_ionisation_energy_eV": 2.41, "bare_electron_affinity_eV": 1.63}, "fit": "1 cell of Sr₂Ge(100) on 3 of ScAlN₂(010), with [010] along [001], in 49.2 Å² and 132 atoms; the film is strained by +4.1% and −4.0% in the plane and +0.0% along its normal", "values": {"valence_offset_eV": 2.24, "conduction_offset_eV": -1.18, "work_of_separation_J_per_m2": 1.54, "shortest_distance_across_A": 2.57, "interface_dipole_eV": 0.14, "alignment": "straddling (type I), with the lower conduction edge in Sr₂Ge and the higher valence edge in Sr₂Ge"}, "standard_errors": {}, "definitions": {"valence_offset_eV": "The film's valence edge less the substrate's.", "conduction_offset_eV": "The film's conduction edge less the substrate's.", "work_of_separation_J_per_m2": "The energy to part the interface into two relaxed slabs, with the film still strained.", "shortest_distance_across_A": "The shortest distance between an atom of the substrate and one of the film.", "interface_dipole_eV": "How far joining raises the film's levels against the substrate's, from where a common vacuum level puts them."}, "search": ["the learned potential PET-MAD, with D3's dispersion, relaxed 32 placings, and has a work of separation of 1.60 J/m² for this one", "ScAlN₂ ends, before relaxing and in one cell of its face, in ScN, AlN at 1.0 Å, AlN at 2.8 Å", "Sr₂Ge ends, before relaxing and in one cell of its face, in Sr, Sr at 1.1 Å, Ge₂ at 1.9 Å, Sr at 2.7 Å", "ScAlN₂'s indices are on its ordered cell's axes, and its (010) is the (10-10) face of its parent wurtzite"], "other_endings": [], "bonding": "shortest distance across 2.57 Å (Sr–N, the film's atom first); contacts within 1.17 times their covalent radii and 0.7 Å of both atoms' shortest: Sr–N 8.1 per nm² at 2.57–2.99 Å, Sr–Al 4.1 per nm² at 3.05–3.20 Å, Ge–Sc 2.0 per nm² at 3.08 Å", "structure": {"cell_A": [[0.0, 4.934, 0.0], [-9.965, 0.0, 0.0], [0.0, 0.0, 60.48]], "symbols": "Sc N Al N N Al N Sc Sc N Al N N Al N Sc Sc N Al N N Al N Sc Sc N Al N N Al N Sc Sc N Al N N Al N Sc Sc N Al N N Al N Sc Sc N Al N N Al N Sc Sc N Al N N Al N Sc Sc N Al N N Al N Sc Sc N Al N N Al N Sc Sc N Al N N Al N Sc Sc N Al N N Al N Sc Sr Sr Ge Ge Sr Sr Sr Sr Ge Ge Sr Sr Sr Sr Ge Ge Sr Sr Sr Sr Ge Ge Sr Sr Sr Sr Ge Ge Sr Sr Sr Sr Ge Ge Sr Sr", "substrate_atoms": 96, "positions_from_the_learned_potential_A": [[-6.65, 4.9, 6.89], [-6.65, 2.86, 6.91], [-4.99, 2.43, 7.75], [-4.99, 0.51, 7.9], [-4.99, 2.97, 9.57], [-4.99, 4.84, 9.69], [-6.65, 0.31, 10.59], [-6.65, 2.47, 10.64], [-6.64, 0.0, 12.71], [-6.64, 2.77, 12.76], [-4.98, 2.38, 13.68], [-4.98, 0.5, 13.8], [-4.98, 2.96, 15.45], [-4.98, 4.84, 15.57], [-6.64, 0.31, 16.5], [-6.64, 2.47, 16.55], [-6.64, 0.0, 18.62], [-6.64, 2.77, 18.67], [-4.98, 2.38, 19.6], [-4.98, 0.5, 19.72], [-4.98, 2.96, 21.37], [-4.98, 4.84, 21.49], [-6.64, 0.31, 22.42], [-6.64, 2.47, 22.46], [-6.66, 0.01, 24.52], [-6.65, 2.78, 24.6], [-4.98, 2.38, 25.48], [-4.98, 0.5, 25.56], [-4.97, 2.96, 27.29], [-4.96, 4.86, 27.3], [-6.58, 0.36, 28.26], [-6.66, 2.45, 28.29], [-3.33, 4.9, 6.89], [-3.33, 2.86, 6.91], [-1.67, 2.43, 7.75], [-1.67, 0.51, 7.9], [-1.67, 2.97, 9.57], [-1.67, 4.84, 9.69], [-3.33, 0.31, 10.59], [-3.33, 2.47, 10.64], [-3.32, 0.0, 12.71], [-3.32, 2.77, 12.76], [-1.66, 2.38, 13.68], [-1.66, 0.5, 13.8], [-1.66, 2.96, 15.45], [-1.66, 4.84, 15.57], [-3.32, 0.31, 16.5], [-3.32, 2.47, 16.55], [-3.32, 0.0, 18.62], [-3.32, 2.77, 18.67], [-1.66, 2.38, 19.6], [-1.66, 0.5, 19.72], [-1.66, 2.96, 21.37], [-1.66, 4.84, 21.49], [-3.32, 0.31, 22.42], [-3.32, 2.47, 22.46], [-3.31, 4.93, 24.49], [-3.32, 2.78, 24.59], [-1.66, 2.38, 25.51], [-1.67, 0.5, 25.6], [-1.66, 2.96, 27.32], [-1.68, 4.87, 27.36], [-3.34, 0.32, 28.33], [-3.32, 2.43, 28.4], [-0.01, 4.9, 6.89], [-0.01, 2.86, 6.91], [-8.31, 2.43, 7.75], [-8.31, 0.51, 7.9], [-8.31, 2.97, 9.57], [-8.31, 4.84, 9.69], [-0.0, 0.31, 10.59], [-0.0, 2.47, 10.64], [0.0, 0.0, 12.71], [0.0, 2.77, 12.76], [-8.3, 2.38, 13.68], [-8.3, 0.5, 13.8], [-8.3, 2.96, 15.45], [-8.3, 4.84, 15.57], [0.0, 0.31, 16.5], [0.0, 2.47, 16.55], [0.0, 0.0, 18.62], [0.0, 2.77, 18.67], [-8.3, 2.38, 19.6], [-8.3, 0.5, 19.72], [-8.3, 2.96, 21.37], [-8.3, 4.84, 21.49], [0.0, 0.31, 22.42], [0.0, 2.47, 22.46], [-9.96, 0.01, 24.53], [-0.01, 2.78, 24.6], [-8.32, 2.38, 25.49], [-8.32, 0.5, 25.64], [-8.32, 2.99, 27.29], [-8.32, 4.89, 27.44], [-0.06, 0.36, 28.33], [-9.94, 2.46, 28.36], [-9.16, 2.42, 53.59], [-3.16, 2.41, 53.1], [-1.01, 4.88, 52.34], [-6.03, 2.42, 51.88], [-7.73, 4.88, 51.23], [-3.97, 4.88, 50.22], [-0.46, 2.41, 49.87], [-6.47, 2.41, 48.7], [-8.32, 4.88, 48.0], [-3.33, 2.41, 47.96], [-1.5, 4.89, 47.18], [-5.49, 4.87, 46.1], [-8.97, 2.42, 45.8], [-3.0, 2.41, 44.72], [-1.16, 4.88, 43.94], [-6.14, 2.41, 43.91], [-7.98, 4.88, 43.13], [-3.99, 4.88, 42.05], [-0.5, 2.41, 41.74], [-6.48, 2.42, 40.66], [-8.32, 4.88, 39.89], [-3.33, 2.41, 39.85], [-1.5, 4.89, 39.08], [-5.49, 4.87, 37.99], [-8.97, 2.42, 37.69], [-3.0, 2.41, 36.61], [-1.16, 4.88, 35.83], [-6.14, 2.41, 35.8], [-8.0, 4.87, 35.05], [-3.99, 4.88, 33.93], [-0.55, 2.47, 33.46], [-6.68, 2.38, 32.57], [-8.38, 4.78, 31.87], [-3.39, 2.51, 31.53], [-1.38, 0.06, 30.54], [-5.12, 0.04, 30.32]], "relaxed_positions_A": [[-6.65, 4.9, 6.89], [-6.65, 2.86, 6.91], [-4.99, 2.43, 7.75], [-4.99, 0.51, 7.9], [-4.99, 2.97, 9.57], [-4.99, 4.84, 9.69], [-6.65, 0.31, 10.59], [-6.65, 2.47, 10.64], [-6.64, 0.0, 12.71], [-6.64, 2.77, 12.76], [-4.98, 2.38, 13.68], [-4.98, 0.5, 13.8], [-4.98, 2.96, 15.45], [-4.98, 4.84, 15.57], [-6.64, 0.31, 16.5], [-6.64, 2.47, 16.55], [-6.64, 0.0, 18.62], [-6.64, 2.77, 18.67], [-4.98, 2.38, 19.6], [-4.98, 0.5, 19.72], [-4.98, 2.96, 21.37], [-4.98, 4.84, 21.49], [-6.64, 0.31, 22.42], [-6.64, 2.47, 22.46], [-6.66, 0.0, 24.53], [-6.65, 2.78, 24.59], [-4.98, 2.37, 25.49], [-4.98, 0.49, 25.56], [-4.98, 2.95, 27.29], [-4.96, 4.85, 27.32], [-6.59, 0.37, 28.24], [-6.66, 2.44, 28.33], [-3.33, 4.9, 6.89], [-3.33, 2.86, 6.91], [-1.67, 2.43, 7.75], [-1.67, 0.51, 7.9], [-1.67, 2.97, 9.57], [-1.67, 4.84, 9.69], [-3.33, 0.31, 10.59], [-3.33, 2.47, 10.64], [-3.32, 0.0, 12.71], [-3.32, 2.77, 12.76], [-1.66, 2.38, 13.68], [-1.66, 0.5, 13.8], [-1.66, 2.96, 15.45], [-1.66, 4.84, 15.57], [-3.32, 0.31, 16.5], [-3.32, 2.47, 16.55], [-3.32, 0.0, 18.62], [-3.32, 2.77, 18.67], [-1.66, 2.38, 19.6], [-1.66, 0.5, 19.72], [-1.66, 2.96, 21.37], [-1.66, 4.84, 21.49], [-3.32, 0.31, 22.42], [-3.32, 2.47, 22.46], [-3.31, 4.93, 24.51], [-3.32, 2.78, 24.58], [-1.66, 2.37, 25.52], [-1.67, 0.49, 25.6], [-1.65, 2.95, 27.32], [-1.69, 4.85, 27.37], [-3.34, 0.31, 28.32], [-3.32, 2.43, 28.41], [-0.01, 4.9, 6.89], [-0.01, 2.86, 6.91], [-8.31, 2.43, 7.75], [-8.31, 0.51, 7.9], [-8.31, 2.97, 9.57], [-8.31, 4.84, 9.69], [-0.0, 0.31, 10.59], [-0.0, 2.47, 10.64], [0.0, 0.0, 12.71], [0.0, 2.77, 12.76], [-8.3, 2.38, 13.68], [-8.3, 0.5, 13.8], [-8.3, 2.96, 15.45], [-8.3, 4.84, 15.57], [0.0, 0.31, 16.5], [0.0, 2.47, 16.55], [0.0, 0.0, 18.62], [0.0, 2.77, 18.67], [-8.3, 2.38, 19.6], [-8.3, 0.5, 19.72], [-8.3, 2.96, 21.37], [-8.3, 4.84, 21.49], [0.0, 0.31, 22.42], [0.0, 2.47, 22.46], [-9.96, 0.0, 24.54], [-0.01, 2.78, 24.59], [-8.32, 2.37, 25.51], [-8.32, 0.49, 25.64], [-8.32, 2.97, 27.3], [-8.32, 4.88, 27.46], [-0.06, 0.37, 28.3], [-9.95, 2.46, 28.38], [-9.11, 2.42, 53.62], [-3.11, 2.41, 53.13], [-0.96, 4.88, 52.37], [-5.97, 2.42, 51.91], [-7.68, 4.88, 51.26], [-3.92, 4.88, 50.26], [-0.41, 2.41, 49.9], [-6.42, 2.41, 48.73], [-8.26, 4.88, 48.03], [-3.28, 2.41, 48.0], [-1.44, 4.88, 47.22], [-5.44, 4.87, 46.14], [-8.92, 2.42, 45.83], [-2.95, 2.41, 44.75], [-1.1, 4.88, 43.97], [-6.09, 2.41, 43.94], [-7.93, 4.88, 43.16], [-3.94, 4.88, 42.08], [-0.45, 2.41, 41.78], [-6.42, 2.42, 40.69], [-8.26, 4.88, 39.92], [-3.28, 2.41, 39.89], [-1.44, 4.88, 39.11], [-5.44, 4.87, 38.03], [-8.92, 2.42, 37.72], [-2.95, 2.41, 36.64], [-1.1, 4.88, 35.86], [-6.09, 2.41, 35.83], [-7.98, 4.87, 35.09], [-3.94, 4.9, 34.0], [-0.53, 2.48, 33.45], [-6.66, 2.39, 32.61], [-8.39, 4.79, 31.94], [-3.4, 2.53, 31.49], [-1.36, 0.08, 30.55], [-5.16, 0.04, 30.35]], "largest_force_eV_per_A": 0.006}, "run_times": ["structure search with the learned potential PET-MAD and D3 (132 atoms): 237 s on 16 vCPUs (AMD EPYC).", "r²SCAN+rVV10 potentials and edges of a bulk crystal in our DFT code, 2 runs (8 to 12 atoms): 4 to 7 s each on 16 vCPUs (AMD EPYC).", "HSE06 band edges of a bulk crystal in our DFT code, 2 runs (8 to 12 atoms): 5 to 15 s each on 16 vCPUs (AMD EPYC, Intel Xeon).", "r²SCAN+rVV10 relaxation of a slab in our DFT code, 3 runs (36 to 132 atoms): 32 to 453 s each on 16 vCPUs (AMD EPYC, Intel Xeon).", "r²SCAN+rVV10 single point of a slab in our DFT code, 3 runs (36 to 132 atoms): 24 to 475 s each on 16 vCPUs (AMD EPYC, Intel Xeon)."]}